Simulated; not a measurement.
{"material": "P-31m Ta₂N(10-10) on Ibam Ba₂ZnBi₂(010)", "family": "metals on semiconductors and insulators", "design": {"substrate": "Ba2ZnBi2", "film": "Ta2N", "fit": 1}, "method": "One abrupt interface between two stoichiometric slabs in vacuum, at 0 K, with the film strained to the substrate. Indices are on the axes of each space group's standard setting. Each crystal was relaxed beforehand in r²SCAN+rVV10 in VASP. The learned potential PET-MAD ranked its faces and endings, and with D3 chose the arrangement, and but for magnetic metals and some other magnets set the film's thinning and inner displacements and each slab's far face, which DFT holds as they are. r²SCAN+rVV10 in our DFT code (PAW, 480 eV, dipole correction) relaxed up to 6 Å on each side of the interface, and the same atoms of each slab alone, for up to three pairs of endings. The values are those of the pair with the highest work of separation less the cost of its two cuts, which is the potential's less what the bare slabs gain in DFT. Band edges are those of the unstrained bulk crystals in HSE06, plus any spin–orbit shift from r²SCAN in VASP, lined up by the atoms' potentials in each slab's middle, and followed to the interface along any field there.", "check_against_measurements": {"summary": "The barriers were compared with published measurements on 249 pairs, whatever face was measured and with a pair's two barriers related by its measured gap, and were 0.45 eV off for electrons and 0.53 for holes (root mean square), with the largest misses on wide gaps. Their differences between two substrates under one metal beat predicting none, though for electrons only narrowly without the gaps of over 5 eV, but those between two metals on one substrate didn't: they were 0.44 eV off against 0.38, though 70% of those measured at 0.2 eV or more had the right sign. The works were compared with those of 62 pairs, mostly from liquid drops on ceramics or glass and then raised by 28% (the median by which the solid metals' calculated surface energies exceed their liquids' measured surface tensions), and were 0.76 J/m² too high on average, most of all on nitrides, SiC and diamond, and their differences were worse than predicting none (1.04 against 0.54 J/m²). The dipole is unchecked. Where two metals' barriers were calculated to differ by 0.65 eV or more, the measured difference was typically a third of that, so a ranking of metals is the calculation's, and may not hold in real contacts. The 25 electron barriers that were calculated at 0.6 eV or less, with 1.5 eV or more for holes, were 0.5 eV too low on average. About a fifth of the library was added after this comparison: most of its magnets, ordered alloys and semimetals, every crystal of over 24 atoms, and those with Pr, Nd or a noble gas. Eleven electron barriers with those metals, seven of them Cr's, were then 0.77 eV off, or 0.43 without Cr on BN, which was 2.2 eV too low. Three more were stopped unfinished.", "properties": {"electron barrier": {"bar": "missed, with an error in a change of substrate of 0.63 eV, against a bar of 0.40 and 1.31 for predicting no change", "least_change_taken_as_resolved": "0.65 eV"}, "hole barrier": {"bar": "missed, with an error in a change of substrate of 0.80 eV, against a bar of 0.40 and 1.71 for predicting no change", "least_change_taken_as_resolved": "0.8 eV"}}, "failed": {"a barrier's change between two metals on one substrate": "an error of 0.44 eV, against a bar of 0.40 and 0.38 for predicting no change", "work of separation": "an error in a change of 1.04 J/m², against a bar of 0.45 and 0.54 for predicting no change"}}, "known_limit": "Against measurements of liquid metals on crystals with a gap, this method's works of separation did worse than predicting no change. They are those of ideal, clean faces, and can be many times the measured ones, above all on diamond, SiC and nitrides. Our DFT code often warns that a k-mesh, which is shifted off Γ, lacks the crystal's symmetry. For 107 bulk crystals with that warning, the HSE06 gaps were within 0.1 eV of VASP's. Its effect on the slabs is untested.", "warnings": ["Spin–orbit coupling may close or invert Ba₂ZnBi₂'s gap, which these edges don't allow for, so they may be out by a few tenths of an eV.", "Nothing tests how far the two crystals would react in time, or whether this interface could be grown. Other faces, endings or oxygen contents can give very different values."], "caution": "Some of these results are doubtful; see the notes after them.", "substrate": {"formula": "Ba2ZnBi2", "space_group": "Ibam", "lattice_lengths_A": [7.304, 14.387, 7.094], "face": "(010)", "cells_in_the_ending": 1, "outer_planes_before_relaxing": "Ba₂, Bi₂ at 0.3 Å, Zn₂ at 1.9 Å", "on_the_relaxed_bare_face": "each element's outermost atom lies at a depth of 0.0 Å for Ba, 0.2 Å for Bi and 1.9 Å for Zn", "hse06_gap_eV": 0.03, "r2scan_rvv10_gap_without_spin_orbit_coupling_eV": 0.37, "spin_orbit_coupling_included": true, "bare_ionisation_energy_eV": 2.59, "bare_electron_affinity_eV": 2.56}, "film": {"formula": "Ta2N", "space_group": "P-31m", "lattice_lengths_A": [5.279, 5.279, 4.923], "face": "(10-10)", "cells_in_the_ending": 1, "outer_planes_before_relaxing": "Ta₂N, Ta₂N at 1.5 Å", "on_the_relaxed_bare_face": "each element's outermost atom lies at a depth of 0.0 Å for N and 0.1 Å for Ta", "note": "The lattice lengths are the unstrained crystal's, and the bare levels the strained film's.", "bare_work_function_eV": 4.28}, "fit": "2 cells of Ta₂N(10-10) on 1 of Ba₂ZnBi₂(010), with [1-21-3] along [001], in 51.8 Å² and 94 atoms; the film is strained by +3.7% and −3.9% in the plane and −0.1% along its normal", "values": {"electron_barrier_eV": 0.23, "hole_barrier_eV": -0.2, "work_of_separation_J_per_m2": 1.71, "shortest_distance_across_A": 2.76, "interface_dipole_eV": 1.49}, "standard_errors": {"electron_barrier_eV": 0.2, "hole_barrier_eV": 0.2, "interface_dipole_eV": 0.2}, "definitions": {"electron_barrier_eV": "The substrate's conduction edge less the Fermi level.", "hole_barrier_eV": "The Fermi level less the substrate's valence edge.", "work_of_separation_J_per_m2": "The energy to part the interface into two relaxed slabs, with the film still strained.", "shortest_distance_across_A": "The shortest distance between an atom of the substrate and one of the film.", "interface_dipole_eV": "How far joining raises the film's levels against the substrate's, from where a common vacuum level puts them.", "standard_errors": "Rough allowances for tied endings, a field in a slab, charge in r²SCAN's bands or a semimetal's gap on the k-mesh. They aren't statistical, and leave out the method's own error."}, "search": ["the learned potential PET-MAD, with D3's dispersion, relaxed 32 placings, and has a work of separation of 1.92 J/m² for this one", "Ba₂ZnBi₂ ends, before relaxing and in one cell of its face, in Ba₂, Bi₂ at 0.3 Å, Zn₂ at 1.9 Å", "Ta₂N ends, before relaxing and in one cell of its face, in Ta₂N, Ta₂N at 1.5 Å"], "other_endings": [], "bonding": "shortest distance across 2.76 Å (N–Ba, the film's atom first); contacts within 1.17 times their covalent radii and 0.7 Å of both atoms' shortest: N–Ba 3.9 per nm² at 2.76 Å, Ta–Bi 7.7 per nm² at 3.00–3.03 Å", "structure": {"cell_A": [[7.094, 0.0, 0.0], [0.0, 7.304, 0.0], [0.0, 0.0, 53.76]], "symbols": "Ba Ba Bi Bi Zn Zn Bi Bi Ba Ba Ba Ba Bi Bi Zn Zn Bi Bi Ba Ba Ba Ba Bi Bi Zn Zn Bi Bi Ba Ba Ba Ba Bi Bi Zn Zn Bi Bi Ba Ba Ta Ta N Ta Ta N Ta Ta N Ta Ta N Ta Ta N Ta Ta N Ta Ta N Ta Ta N Ta Ta N Ta Ta N Ta Ta N Ta Ta N Ta Ta N Ta Ta N Ta Ta N Ta Ta N Ta Ta N Ta Ta N", "substrate_atoms": 40, "positions_from_the_learned_potential_A": [[3.54, 5.75, 6.82], [0.0, 1.57, 6.82], [7.09, 5.17, 7.08], [3.55, 2.15, 7.08], [5.32, 3.66, 8.73], [1.77, 3.66, 8.73], [0.0, 2.12, 10.33], [3.55, 5.18, 10.33], [3.55, 1.51, 10.68], [0.0, 5.79, 10.68], [7.09, 2.14, 13.98], [3.55, 5.16, 13.98], [3.55, 1.53, 14.31], [0.0, 5.78, 14.31], [1.77, 0.0, 15.93], [5.32, 0.0, 15.93], [3.55, 5.78, 17.55], [7.09, 1.53, 17.55], [0.0, 5.16, 17.88], [3.55, 2.14, 17.88], [3.55, 5.79, 21.18], [7.09, 1.51, 21.18], [0.0, 5.18, 21.5], [3.55, 2.12, 21.5], [5.32, 3.65, 23.12], [1.77, 3.65, 23.12], [7.09, 2.12, 24.75], [3.55, 5.18, 24.75], [3.55, 1.51, 25.07], [0.0, 5.79, 25.07], [7.08, 2.09, 28.36], [3.54, 5.18, 28.36], [3.51, 1.53, 28.7], [0.01, 5.75, 28.7], [1.76, 7.28, 30.42], [5.31, 7.28, 30.36], [3.5, 5.78, 32.36], [0.03, 1.46, 32.36], [7.03, 4.95, 32.11], [3.59, 2.29, 32.11], [1.92, 5.04, 46.81], [5.16, 5.87, 46.81], [7.08, 5.45, 46.94], [6.79, 3.9, 45.42], [0.28, 6.99, 45.42], [3.54, 5.45, 45.48], [4.98, 5.75, 43.9], [2.09, 5.14, 43.9], [7.08, 5.45, 43.88], [0.31, 6.97, 42.37], [6.76, 3.92, 42.37], [1.76, 3.62, 42.38], [5.02, 5.75, 40.85], [2.05, 5.15, 40.85], [1.76, 7.28, 40.85], [6.76, 3.92, 39.33], [0.31, 6.97, 39.34], [5.31, 7.27, 39.32], [2.09, 5.14, 37.8], [4.97, 5.75, 37.81], [7.08, 5.44, 37.82], [6.75, 3.91, 36.28], [0.31, 6.97, 36.31], [7.08, 1.79, 36.25], [5.1, 5.89, 34.88], [1.96, 5.03, 34.89], [7.07, 5.46, 34.79], [5.47, 1.39, 46.81], [1.61, 2.22, 46.81], [3.54, 1.79, 46.94], [3.24, 0.25, 45.42], [3.83, 3.34, 45.42], [7.09, 1.8, 45.48], [1.43, 2.1, 43.9], [5.64, 1.49, 43.9], [3.53, 1.8, 43.88], [3.86, 3.32, 42.37], [3.22, 0.27, 42.37], [5.31, 7.28, 42.38], [1.47, 2.09, 40.85], [5.6, 1.5, 40.85], [5.31, 3.62, 40.85], [3.22, 0.28, 39.33], [3.86, 3.32, 39.33], [1.76, 3.62, 39.32], [5.63, 1.49, 37.81], [1.43, 2.1, 37.81], [3.53, 1.81, 37.82], [3.21, 0.27, 36.31], [3.86, 3.34, 36.28], [3.53, 5.46, 36.25], [1.56, 2.21, 34.88], [5.51, 1.36, 34.88], [3.54, 1.78, 34.79]], "relaxed_positions_A": [[3.54, 5.75, 6.82], [0.0, 1.57, 6.82], [7.09, 5.17, 7.08], [3.55, 2.15, 7.08], [5.32, 3.66, 8.73], [1.77, 3.66, 8.73], [0.0, 2.12, 10.33], [3.55, 5.18, 10.33], [3.55, 1.51, 10.68], [0.0, 5.79, 10.68], [7.09, 2.14, 13.98], [3.55, 5.16, 13.98], [3.55, 1.53, 14.31], [0.0, 5.78, 14.31], [1.77, 0.0, 15.93], [5.32, 0.0, 15.93], [3.55, 5.78, 17.55], [7.09, 1.53, 17.55], [0.0, 5.16, 17.88], [3.55, 2.14, 17.88], [3.55, 5.79, 21.18], [7.09, 1.51, 21.18], [0.0, 5.18, 21.5], [3.55, 2.12, 21.5], [5.32, 3.65, 23.12], [1.77, 3.65, 23.12], [7.09, 2.12, 24.75], [3.55, 5.18, 24.75], [3.55, 1.51, 25.07], [0.0, 5.79, 25.07], [7.08, 2.08, 28.38], [3.55, 5.19, 28.38], [3.5, 1.52, 28.62], [0.03, 5.75, 28.62], [1.76, 7.28, 30.43], [5.31, 7.28, 30.34], [3.5, 5.75, 32.36], [0.02, 1.51, 32.36], [7.03, 5.03, 32.05], [3.59, 2.23, 32.05], [1.92, 5.04, 46.83], [5.16, 5.87, 46.83], [7.08, 5.45, 46.95], [6.78, 3.9, 45.43], [0.28, 6.99, 45.43], [3.54, 5.45, 45.49], [4.98, 5.75, 43.92], [2.09, 5.14, 43.92], [7.08, 5.45, 43.9], [0.31, 6.97, 42.38], [6.76, 3.92, 42.38], [1.76, 3.62, 42.39], [5.02, 5.75, 40.86], [2.05, 5.15, 40.86], [1.76, 7.28, 40.86], [6.76, 3.92, 39.32], [0.31, 6.98, 39.33], [5.31, 7.28, 39.33], [2.09, 5.15, 37.81], [4.98, 5.75, 37.81], [7.08, 5.44, 37.83], [6.76, 3.93, 36.26], [0.31, 6.95, 36.3], [7.09, 1.79, 36.23], [5.11, 5.87, 34.9], [1.96, 5.06, 34.88], [7.08, 5.47, 34.77], [5.46, 1.39, 46.83], [1.61, 2.22, 46.83], [3.53, 1.79, 46.95], [3.24, 0.25, 45.43], [3.83, 3.34, 45.43], [7.08, 1.8, 45.49], [1.43, 2.1, 43.92], [5.63, 1.49, 43.92], [3.53, 1.8, 43.9], [3.85, 3.32, 42.38], [3.21, 0.27, 42.38], [5.31, 7.28, 42.39], [1.47, 2.1, 40.86], [5.6, 1.5, 40.86], [5.31, 3.62, 40.86], [3.22, 0.27, 39.33], [3.86, 3.33, 39.32], [1.76, 3.62, 39.33], [5.64, 1.5, 37.81], [1.43, 2.1, 37.81], [3.54, 1.81, 37.83], [3.21, 0.3, 36.3], [3.86, 3.32, 36.26], [3.53, 5.46, 36.23], [1.56, 2.19, 34.88], [5.51, 1.38, 34.9], [3.53, 1.78, 34.77]], "largest_force_eV_per_A": 0.053}, "notes_on_the_results": {"warnings": ["A negative barrier's size isn't reliable, since the edges were corrected after the charge had settled, and the k-mesh misses the band's extremum. It means that there is little or no barrier, and that the other is about the gap."]}, "run_times": ["structure search with the learned potential PET-MAD and D3 (94 atoms): 144 s on 16 vCPUs (AMD EPYC).", "r²SCAN+rVV10 potentials and edges of a bulk crystal in our DFT code (10 atoms): 13 s on 16 vCPUs (AMD EPYC).", "HSE06 band edges of a bulk crystal in our DFT code (10 atoms): 21 s on 16 vCPUs (AMD EPYC).", "r²SCAN+rVV10 relaxation of a slab in our DFT code, 3 runs (40 to 94 atoms): 43 to 194 s each on 16 vCPUs (Intel Xeon).", "r²SCAN+rVV10 single point of a slab in our DFT code (94 atoms): 163 s on 60 vCPUs (AMD EPYC).", "r²SCAN+rVV10 single point of a slab in our DFT code, 2 runs (40 to 54 atoms): 80 to 104 s each on 16 vCPUs (Intel Xeon)."]}